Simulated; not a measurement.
{"series": "Adsorption of AlMe2Cl on AlN(10-10)", "what_changes": "how the surface is ended", "about": "These values are gathered from the members' own records, and the series may have further members that aren't given here. A pair of members is compared in the methods that have both. The methods disagree on it if two put it in opposite orders, each by more than any stated margin, and it's otherwise too close to tell if one is within that margin. Signs are counted likewise. A percentage is null where the mean size is within the margin. Agreement between methods doesn't show that they're right.", "quantities": [{"quantity": "adsorption energy, in eV", "methods_and_checks": ["Plane-wave PAW DFT, with one adsorbate in a periodic slab's cell. A learned potential proposed the poses, r²SCAN+rVV10 relaxed the best, and the other functionals took its lowest structure, which they relaxed again on metals and left as it was elsewhere, so another form may be lower in them. Each value is for the lowest structure found in which the adsorbate stays whole, counted from the clean slab and the free adsorbate, and is negative for binding. A member that reacted in every start, or in effect in its lowest structure, is missing. Reactions weren't searched for and no barrier was calculated, so a member with no remark on a lower product may be only metastable too. Members can also differ in their cell, as each one's coverage shows, and unlike surfaces in their slab's thickness and in how fully they're ended."], "members": [{"member": "bare AlN(10-10)", "note": "1.1 per nm²; Al bonded to the surface's N at 1.82 Å; counted from the monomer, though its vapour can be largely dimers; the search also met a lower product of a reaction, at -3.80 eV in r²SCAN+rVV10; its class is unchecked against measurements", "r²SCAN+rVV10": -3.48, "rev-vdW-DF2": -3.13, "RPBE-D3": -3.1, "HSE06-D3": -3.73, "ωB97M-V": -3.51}, {"member": "AlN(10-10), with one F on each top Al and one H on each top N", "note": "1.1 per nm²; Al bonded to the surface's F at 1.94 Å, hydrogen-bonded; counted from the monomer, though its vapour can be largely dimers; its class is unchecked against measurements", "r²SCAN+rVV10": -1.18, "rev-vdW-DF2": -0.97, "RPBE-D3": -0.91, "HSE06-D3": -1.23, "ωB97M-V": -1.19}, {"member": "AlN(10-10), with one NH₂ on each top Al and one H on each top N", "note": "1.1 per nm²; Al bonded to the surface's N at 1.97 Å, hydrogen-bonded; counted from the monomer, though its vapour can be largely dimers; its class is unchecked against measurements", "r²SCAN+rVV10": -1.83, "rev-vdW-DF2": -1.58, "RPBE-D3": -1.65, "HSE06-D3": -1.94, "ωB97M-V": -1.83}, {"member": "AlN(10-10), with one OH on each top Al and one H on each top N", "note": "1.1 per nm²; Al bonded to the surface's O at 1.87 Å, hydrogen-bonded; counted from a metastable form of the clean slab; counted from the monomer, though its vapour can be largely dimers; its class is unchecked against measurements", "r²SCAN+rVV10": -1.81, "rev-vdW-DF2": -1.57, "RPBE-D3": -1.48, "HSE06-D3": -1.88, "ωB97M-V": -1.77}], "agreement": {"margin": 0.05, "all methods": {"on_each_member's_sign": {"agree": 4, "disagree": 0}, "on_each_pair's_order": {"agree": 5, "disagree": 0, "too_close_to_tell": 1}}, "rev-vdW-DF2 against r²SCAN+rVV10": {"on_each_member's_sign": {"agree": 4, "disagree": 0}, "on_each_pair's_order": {"agree": 5, "disagree": 0, "too_close_to_tell": 1}, "mean_difference": 0.263, "mean_absolute_difference_as_percent_of_the_mean_size": 12.7, "mean_absolute_difference_in_changes_between_members_as_percent_of_their_mean_size": 6.2}, "RPBE-D3 against r²SCAN+rVV10": {"on_each_member's_sign": {"agree": 4, "disagree": 0}, "on_each_pair's_order": {"agree": 5, "disagree": 0, "too_close_to_tell": 1}, "mean_difference": 0.29, "mean_absolute_difference_as_percent_of_the_mean_size": 14.0, "mean_absolute_difference_in_changes_between_members_as_percent_of_their_mean_size": 9.5}, "HSE06-D3 against r²SCAN+rVV10": {"on_each_member's_sign": {"agree": 4, "disagree": 0}, "on_each_pair's_order": {"agree": 5, "disagree": 0, "too_close_to_tell": 1}, "mean_difference": -0.12, "mean_absolute_difference_as_percent_of_the_mean_size": 5.8, "mean_absolute_difference_in_changes_between_members_as_percent_of_their_mean_size": 9.2}, "ωB97M-V against r²SCAN+rVV10": {"on_each_member's_sign": {"agree": 4, "disagree": 0}, "on_each_pair's_order": {"agree": 5, "disagree": 0, "too_close_to_tell": 1}, "mean_difference": 0.0, "mean_absolute_difference_as_percent_of_the_mean_size": 1.0, "mean_absolute_difference_in_changes_between_members_as_percent_of_their_mean_size": 3.2}}}]}